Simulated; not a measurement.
{"reaction": "WOF4 + HCl → W(OH)ClF4", "what": "Addition in the gas: the H–Cl bond of HCl adds across W=O, with Cl going to W.", "about": "One reaction of two uncharged molecules in the gas. The first is a precursor for atomic layer or chemical vapour deposition, a fragment of one or the product of its earlier exchanges, and the other a co-reactant, etchant, by-product or radical that it may meet. Such reactions run where doses overlap, and are only analogues of those on a surface. The reaction was listed by rule, so the same pair may react faster in another way, and its molecules may never have been made. Each is taken as a monomer, though some, such as BH3 and many of Al's, dimerise. Formulas show which atoms are joined, and no multiple bonds.", "method": {"program": "PySCF 2.15.1, in Gaussian basis sets with density fitting. Elements beyond Kr have scalar-relativistic core potentials, and lighter ones no relativity.", "search": "The learned potential OrbMol-v2 searched each molecule's shapes, conformers and spins. It sought the path from random guesses with the bonds half made, and by drawing the free molecules together, and followed each saddle down on both sides. Isomers of one complex are taken to interconvert freely.", "structures": "The lowest few forms of each molecule and the lowest path's saddles were relaxed in ωB97X-D3(BJ), in def2-TZVP with def2-SVP on C and H. So were that path's intermediates, and the reactants' complex and the deepest one where the potential binds them by over 34 kJ/mol, in one whole spin. That functional also gave the harmonic vibrations (by finite differences), the dipoles, the Mayer bond orders and the Hirshfeld charges, whose free atoms are spherical, spin-restricted Hartree–Fock ones.", "energies": "Single points on those structures in def2-TZVPD, with no counterpoise correction. ωB97M-V is the main method, and each molecule has the spin that is lowest in it. Open shells are unrestricted, and so is a singlet saddle, pair's complex or molecule with a partly filled d shell, where ωB97X-D3(BJ) finds that lower. Those states were tested for stability only in that functional, from which the others start. The d⁰ molecules of Cr, Ru and Os were tested too, unless a doubt says otherwise, but are taken as open shells only where all four functionals prefer that by 8 kJ/mol or more, since exact exchange favours it. Other singlet molecules are restricted and untested. r²SCAN has no exact exchange, and usually puts barriers too low. Spin–orbit coupling is left out, but for the levels of free O, OH and halogen atoms, which are from separate first-order PBE0 runs in our DFT code.", "CCSD(T)": "On restricted Hartree–Fock orbitals with a frozen core, in def2-TZVPP, plus MP2's change on going to def2-QZVPP. It isn't extrapolated to a complete basis. Transition metals' outer s and p shells, and the d shells of Ga to Br and In to I, are correlated in these valence bases with no counterpoise correction, which overbinds their saddles and complexes (by up to 26 kJ/mol, or 39%, in a few tests in MP2).", "thermal_terms": "Ideal gases at 1 bar, of rigid rotors with unscaled harmonic vibrations, each in one conformer. The entropy of modes under about 100 cm⁻¹ is damped by Grimme's formula. All the methods share these terms.", "rates": "Transition-state theory from the free reactants over each saddle, with Eckart's tunnelling. That is in series with their meeting, as hard spheres 5 Å across, and with the products' parting, by detailed balance with such a meeting (or for a single product, with its falling apart at kT/h). They're forward rates, in the limit of high pressure, with any complex in a steady state. An error of 10 kJ/mol changes one eightfold at 300 °C. The shared entropies' error can be tenfold too, and isn't in the spread."}, "known_errors": ["Against measurements on small molecules, ωB97M-V missed three of our five marks. Its reaction enthalpies are off by 7 kJ/mol on average (8%) in 27 cases with no transition metal, which passed, and by 20 (24%) in 14 with one, which missed. Its 16 rates of abstraction are off threefold on average, which passed. Its 12 other rates are off twentyfold, and their changes between like cases by 106%, which missed. The worst are its only two of transition metals: Ti(NMe2)4 with NH3 is ten million times too slow, for no known reason, and Fe(CO)4 with H2, which changes spin, 20,000 times too fast. Its 20 activation energies are off by 7 kJ/mol (42%), which missed. In that order CCSD(T), which lacks that Ti case, is off by 6%, 16%, elevenfold, eightfold and 21%. Four more cases have no calculated rate. Nearly all the rates are of silanes and germanes, and none is of Mo, W, Ru, Rh or Ir, nor of an exchange between centres, a silylation, an addition to an oxo or a transfer of O.", "In 47 random cases with a rate, most of them small, a separate search from other random starts gave one over ten times higher in 1 (2%), by 300,000 times, and over ten times lower in 2.", "DFT refines only the potential's lowest saddle for a stage, unless that fails. "], "molecules": {"WOF4": {"spin": "singlet", "charges_e": ["W +1.01"], "dipole_D": 0.39, "symmetry_number": 4}, "HCl": {"spin": "singlet", "reacting_bonds": ["H–Cl 1.28 Å, order 0.99"], "dipole_D": 1.26, "symmetry_number": 1}, "W(OH)ClF4": {"spin": "singlet", "reacting_bonds": ["W–Cl 2.29 Å, order 1.12", "H–O 0.96 Å, order 0.92"], "charges_e": ["W +0.89"], "dipole_D": 3.58, "symmetry_number": 1}}, "the_parted_bond_in_the_product": "H–Cl 3.21 Å, order 0.00", "reaction_enthalpy_at_298_K_kJ_mol": {"ωB97M-V": 0.2, "PW6B95-D3(BJ)": -5.8, "PBE0-D3(BJ)": -7.7, "r²SCAN-D4": -17.2, "CCSD(T)": 21.0, "range": "38.2 kJ/mol, 368% of their mean size", "signs": "differ"}, "of_which_zero_point_kJ_mol": 10.5, "reaction_entropy_at_298_K_J_mol_K": -123.8, "ωB97M-V_reaction_free_energy_at_1_bar_kJ_mol": {"100 °C": 46.6, "200 °C": 59.2, "300 °C": 71.7, "400 °C": 84.0}, "paths": [{"whole_spin": "singlet", "tries": 192, "path": "The lowest found. A lower one may exist.", "stages": [{"saddle_between": "the reactants' complex and the product, by descents in DFT", "imaginary_mode_cm-1": "1176i", "enthalpy_over_the_free_reactants_at_298_K_kJ_mol": {"ωB97M-V": 82.8, "PW6B95-D3(BJ)": 78.3, "PBE0-D3(BJ)": 69.7, "r²SCAN-D4": 58.3, "CCSD(T)": 91.6, "range": "33.3 kJ/mol, 44% of their mean size", "signs": "agree"}, "of_which_zero_point_kJ_mol": -0.2, "entropy_at_298_K_J_mol_K": -140.5, "parting": ["H–Cl 1.50 Å, order 0.57"], "forming": ["W–Cl 2.58 Å, order 0.58", "H–O 1.29 Å, order 0.34"], "charge_on_the_first_reactants_atoms_e": -0.06, "structure_Å": "W 0.00 0.00 0.00; F -0.02 0.48 -1.80; F 0.98 -1.53 0.09; F 1.57 0.96 0.10; F -1.48 -1.02 -0.41; O -0.49 0.33 1.65; Cl -1.41 2.16 0.06; H -1.13 1.41 1.33"}]}], "rates": {"°C": [100, 200, 300, 400], "log10_rate_constant_cm3_per_molecule_and_s": {"ωB97M-V": [-24.9, -22.5, -20.8, -19.6], "PW6B95-D3(BJ)": [-24.3, -22.0, -20.4, -19.3], "PBE0-D3(BJ)": [-23.1, -21.0, -19.6, -18.6], "r²SCAN-D4": [-21.5, -19.8, -18.6, -17.7], "CCSD(T)": [-26.1, -23.4, -21.6, -20.3], "range": [4.6, 3.6, 3.0, 2.6]}, "ωB97M-V_log10_chance_per_collision": [-15.5, -13.1, -11.5, -10.3], "ωB97M-V_limited_at_300_°C_by": "a saddle", "ωB97M-V_tunnelling_factor_at_the_highest_saddle": [2.7, 1.8, 1.5, 1.3]}, "doubts": ["A single product has to lose its energy in collisions, so at a reactor's low pressure the rate can be far lower, or the product may fall apart in another way."], "run_times": ["search over shapes, conformers and spins, with the learned potential OrbMol-v2, 3 runs (2 to 8 atoms): 10 to 30 s each on 4 vCPUs (AMD EPYC).", "ωB97X-D3(BJ) relaxations and vibrations, and single points in four functionals, in PySCF, 2 runs (6 to 8 atoms): 185 to 1,055 s each on 8 vCPUs (AMD EPYC, Intel Xeon).", "ωB97X-D3(BJ) relaxations and vibrations, and single points in four functionals, in PySCF (2 atoms): 8 s on 4 vCPUs (AMD EPYC).", "search for a reaction's path, with the learned potential OrbMol-v2, 2 runs (8 atoms): 126 to 261 s each on 16 vCPUs (AMD EPYC).", "ωB97X-D3(BJ) saddle search and vibrations, and single points in four functionals, in PySCF (8 atoms): 827 s on 8 vCPUs (AMD EPYC).", "CCSD(T) in a triple-zeta basis, and MP2 in that and a quadruple-zeta one, in PySCF, 2 runs (8 atoms): 612 to 1,256 s each on 16 vCPUs (AMD EPYC).", "CCSD(T) in a triple-zeta basis, and MP2 in that and a quadruple-zeta one, in PySCF (6 atoms): 486 s on 8 vCPUs (AMD EPYC).", "CCSD(T) in a triple-zeta basis, and MP2 in that and a quadruple-zeta one, in PySCF (2 atoms): 4 s on 4 vCPUs (AMD EPYC)."]}